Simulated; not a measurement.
{"series": "Ge at the grain boundaries of Cu (fcc)", "what_changes": "the boundary", "about": "These values are gathered from the members' own records, and the series may have further members that aren't given here. A pair of members is compared in the methods that have both. The methods disagree on it if two put it in opposite orders, each by more than any stated margin, and it's otherwise too close to tell if one is within that margin. Signs are counted likewise. A percentage is null where the mean size is within the margin. Agreement between methods doesn't show that they're right.", "quantities": [{"quantity": "segregation energy, in eV: the guest's lowest form at the boundary less its lowest in the bulk, so negative where it's bound", "methods_and_checks": ["r²SCAN relaxations, from a learned potential's search, with the other methods as single points on those structures, scaled to their own lattices. They're at 0 K, with one guest in a small periodic cell. In our tests on 14 cases in metals, twice the area moved the lowest segregation energy by 0.04 eV on average (6% of the mean size, and at most 0.20 eV), and the change in the work of separation by 0.05 eV on average (5% of the mean size, and at most 0.39 eV). Harder searches on other potentials found a form over 0.05 eV lower, in the bulk or at the boundary, in none of 40 random cases, and on the faces in 1 of 40. This sort missed its lab check, of segregation energies in metals. Differences between guests' enthalpies in one metal were off by 0.43 eV, or 139% of their measured size. The median of three of our higher-energy boundaries stood for a polycrystal. Ours is the lowest site's energy at 0 K, while a measurement is made hot, and averages over many sites."], "members": [{"member": "Σ3 (111)[1-10] symmetric tilt boundary", "r²SCAN": -0.01, "PBEsol": -0.01, "RPBE": 0.0}, {"member": "Σ11 (113)[1-10] symmetric tilt boundary", "r²SCAN": -0.15, "PBEsol": -0.15, "RPBE": -0.12}, {"member": "Σ3 (112)[1-10] symmetric tilt boundary", "r²SCAN": -0.11, "PBEsol": -0.11, "RPBE": -0.09}, {"member": "Σ5 (001) twist boundary", "r²SCAN": -0.25, "PBEsol": -0.25, "RPBE": -0.21}, {"member": "Σ13 (320)[001] symmetric tilt boundary", "r²SCAN": -0.26, "PBEsol": -0.25, "RPBE": -0.22}, {"member": "Σ9 (221)[1-10] symmetric tilt boundary", "r²SCAN": -0.25, "PBEsol": -0.24, "RPBE": -0.19}, {"member": "Σ5 (310)[001] symmetric tilt boundary", "r²SCAN": -0.39, "PBEsol": -0.38, "RPBE": -0.33}, {"member": "Σ17 (410)[001] symmetric tilt boundary", "r²SCAN": -0.38, "PBEsol": -0.36, "RPBE": -0.31}, {"member": "Σ5 (210)[001] symmetric tilt boundary", "r²SCAN": -0.42, "PBEsol": -0.41, "RPBE": -0.35}], "agreement": {"margin": 0.05, "all methods": {"on_each_member's_sign": {"agree": 8, "disagree": 0, "too_close_to_tell": 1}, "on_each_pair's_order": {"agree": 29, "disagree": 0, "too_close_to_tell": 7}}, "PBEsol against r²SCAN": {"on_each_member's_sign": {"agree": 8, "disagree": 0, "too_close_to_tell": 1}, "on_each_pair's_order": {"agree": 29, "disagree": 0, "too_close_to_tell": 7}, "mean_difference": 0.00667, "mean_absolute_difference_as_percent_of_the_mean_size": 2.7, "mean_absolute_difference_in_changes_between_members_as_percent_of_their_mean_size": 4.7}, "RPBE against r²SCAN": {"on_each_member's_sign": {"agree": 8, "disagree": 0, "too_close_to_tell": 1}, "on_each_pair's_order": {"agree": 29, "disagree": 0, "too_close_to_tell": 7}, "mean_difference": 0.0444, "mean_absolute_difference_as_percent_of_the_mean_size": 18.0, "mean_absolute_difference_in_changes_between_members_as_percent_of_their_mean_size": 15.9}}}, {"quantity": "change in the ideal work of separation, in eV for each guest, when the boundary is parted into two free faces, with the guest in its lowest form on or just under either face", "methods_and_checks": ["r²SCAN relaxations, from a learned potential's search, with the other methods as single points on those structures, scaled to their own lattices. They're at 0 K, with one guest in a small periodic cell. In our tests on 14 cases in metals, twice the area moved the lowest segregation energy by 0.04 eV on average (6% of the mean size, and at most 0.20 eV), and the change in the work of separation by 0.05 eV on average (5% of the mean size, and at most 0.39 eV). Harder searches on other potentials found a form over 0.05 eV lower, in the bulk or at the boundary, in none of 40 random cases, and on the faces in 1 of 40. This sort passed its lab check, of the sign of a guest's effect on cohesion in metals. Most of those measurements are loose, and the size of the change is unchecked."], "members": [{"member": "Σ3 (111)[1-10] symmetric tilt boundary", "r²SCAN": -0.83, "PBEsol": -0.77, "RPBE": -0.64}, {"member": "Σ11 (113)[1-10] symmetric tilt boundary", "r²SCAN": -0.8, "PBEsol": -0.73, "RPBE": -0.61}, {"member": "Σ3 (112)[1-10] symmetric tilt boundary", "r²SCAN": -0.8, "PBEsol": -0.73, "RPBE": -0.6}, {"member": "Σ5 (001) twist boundary", "r²SCAN": -0.47, "PBEsol": -0.41, "RPBE": -0.33}, {"member": "Σ13 (320)[001] symmetric tilt boundary", "r²SCAN": -0.72, "PBEsol": -0.66, "RPBE": -0.54}, {"member": "Σ9 (221)[1-10] symmetric tilt boundary", "r²SCAN": -0.65, "PBEsol": -0.6, "RPBE": -0.49}, {"member": "Σ5 (310)[001] symmetric tilt boundary", "r²SCAN": -0.6, "PBEsol": -0.53, "RPBE": -0.44}, {"member": "Σ17 (410)[001] symmetric tilt boundary", "r²SCAN": -0.6, "PBEsol": -0.54, "RPBE": -0.44}, {"member": "Σ5 (210)[001] symmetric tilt boundary", "r²SCAN": -0.57, "PBEsol": -0.51, "RPBE": -0.41}], "agreement": {"margin": 0.05, "all methods": {"on_each_member's_sign": {"agree": 9, "disagree": 0}, "on_each_pair's_order": {"agree": 27, "disagree": 0, "too_close_to_tell": 9}}, "PBEsol against r²SCAN": {"on_each_member's_sign": {"agree": 9, "disagree": 0}, "on_each_pair's_order": {"agree": 28, "disagree": 0, "too_close_to_tell": 8}, "mean_difference": 0.0622, "mean_absolute_difference_as_percent_of_the_mean_size": 9.3, "mean_absolute_difference_in_changes_between_members_as_percent_of_their_mean_size": 4.9}, "RPBE against r²SCAN": {"on_each_member's_sign": {"agree": 9, "disagree": 0}, "on_each_pair's_order": {"agree": 27, "disagree": 0, "too_close_to_tell": 9}, "mean_difference": 0.171, "mean_absolute_difference_as_percent_of_the_mean_size": 25.5, "mean_absolute_difference_in_changes_between_members_as_percent_of_their_mean_size": 15.5}}}]}